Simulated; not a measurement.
{"formula": "La6NiGe2S14", "space_group": "P3", "property": "surface energy and band edges", "of": {"face": "(0 1 -1 1)", "terminations": ["La, with 2 S at 0.10 Å beneath it as cut", "LaS, with LaS at 0.52 Å and S at 1.37 Å beneath it as cut"]}, "method": {"name": "r²SCAN on a slab", "program": "dft"}, "notes": ["The cut breaks 15.4 La–S (2.94 to 3.30 Å) bonds per nm², for the two new faces together.", "The slab's two sides differ, so its energy and stress are their means, and any pair of numbers is in the order of the terminations.", "The slab is bare and stoichiometric. A learned potential (PET-OMat) chose its cut.", "The remaining notes are on the crystal's structure and ground state.", "r²SCAN can choose the wrong magnetic order, or give one to a crystal that really has none."], "caution": "Some of these results are doubtful; see the notes after them.", "values": {"mean_surface_energy_J_per_m2": null, "ionisation_energy_eV": null, "electron_affinity_eV": null}, "structure": {"cell": {"a": 10.337, "c": 5.851}, "sites": [["La", "3d", 0.1253, 0.3553, 0], ["La", "3d", 0.3545, 0.2277, 0.5008], ["Ni", "1a", 0, 0, 0.2329], ["Ge", "1b", "1/3", "2/3", 0.5802], ["Ge", "1c", "2/3", "1/3", 0.0862], ["S", "1b", "1/3", "2/3", 0.2082], ["S", "1c", "2/3", "1/3", 0.7137], ["S", "3d", 0.0857, 0.2374, 0.4669], ["S", "3d", 0.1074, 0.5869, 0.7278], ["S", "3d", 0.2378, 0.155, 0.0029], ["S", "3d", 0.5226, 0.1071, 0.2328]], "relaxed_in": "r²SCAN", "starting_structure": "a guess, made by putting other elements into another crystal's structure, and relaxing or resizing it with learned potentials", "slab": {"atoms": 115, "thickness_A": 24.5, "surface_cell": {"a": 10.34, "b": 11.88, "gamma": 64.2}}}, "ground_state": {"method": "r²SCAN", "program": "dft", "energy_above_hull_meV_per_atom": 0, "magnetic_order": "ferromagnetic", "kind_of_order_is_decided_in_this_method": false}, "notes_on_the_results": {"notes": ["As cut, the slab has an electric field inside, from a polar cut or from charge that passes between its sides, and it wasn't relaxed. Another termination of this face needn't have one. Such a field tilts a slab's levels, and makes its energy depend on its thickness. So its figures are unreliable, and none is given as a value.", "The remaining notes are on the crystal's structure and ground state.", "The magnetic order is undecided, since the lowest states are too close to rank with confidence.", "The gap depends on the order: in r²SCAN and on the same k-points, another state, with opposed spins and no net moment, has a gap that is 0.11 eV wider.", "Without a U, the gap in r²SCAN of a compound with moments on an open d shell can be several times too narrow."], "on_the_method": {"known_error": "None applies, since it gives no value."}}, "run_times": {"this_property": ["The learned potential PET-OMat, first guess at the structure, which DFT may not use (23 atoms): 9 s on 4 vCPUs (Intel Xeon).", "The learned potential PET-OMat, screening and relaxations of candidate slabs, 5 runs: from 83 s (at most 96 atoms, 1 face) to 4.6 min (at most 96 atoms, 12 faces) on 16 vCPUs, summing to 12 min.", "r²SCAN single point, 21 runs (spin-polarised): from 38 s (46 atoms, 4 k-points, cell with vacuum) to 12 min (46 atoms, 240 k-points) on 16 vCPUs (Intel Xeon), summing to 81 min.", "r²SCAN single point, 4 runs (23 atoms, spin-polarised): from 44 s to 90 s (both of those: 20 k-points) on 4 vCPUs (Intel Xeon), summing to 5.0 min.", "r²SCAN single point, 4 runs (30 k-points, spin-polarised, cell with vacuum): from 14 min (115 atoms) to 33 min (138 atoms) on 32 vCPUs (Intel Xeon), summing to 82 min.", "r²SCAN relaxation in a fixed cell, 5 runs (spin-polarised, cell with vacuum): from 74 s (46 atoms, 6 k-points, 5 steps) to 7.1 min (69 atoms, 16 k-points, 9 steps) on 16 vCPUs (Intel Xeon), summing to 17 min.", "r²SCAN single point with band energies (69 atoms, 8 k-points, bands at 22 k-points, spin-polarised, cell with vacuum): 10 min on 16 vCPUs (Intel Xeon).", "r²SCAN single point with band energies (23 atoms, 16 k-points, bands at 1 k-point, spin-polarised): 26 s on 4 vCPUs (Intel Xeon).", "HSE06 single point (23 atoms, 16 k-points, spin-polarised): 57 s on 16 vCPUs (AMD EPYC).", "HSE06 single point, 2 runs (46 atoms, spin-polarised, cell with vacuum): 4.9 min (6 k-points) and 7.3 min (4 k-points) on 16 vCPUs (Intel Xeon).", "Together these used 80 vCPU-hours.", "These runs were for 8 cuts of its faces together."]}}